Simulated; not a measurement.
{"series": "Ideal strengths of fcc Pd", "what_changes": "the load", "about": "These values are gathered from the members' own records, and the series may have further members that aren't given here. A pair of members is compared in the methods that have both. The methods disagree on it if two put it in opposite orders, each by more than any stated margin, and it's otherwise too close to tell if one is within that margin. Signs are counted likewise. A percentage is null where the mean size is within the margin. Agreement between methods doesn't show that they're right.", "quantities": [{"quantity": "the peak stress, in GPa", "methods_and_checks": [{"for": ["tension along [1 0 0]", "tension along [1 1 0]", "tension along [1 1 1]"], "about": "The ideal strength is the first peak of the true stress against the engineering strain, along a path that keeps the cell's periodicity and the symmetry that the load leaves. It is an upper bound for a crystal with no defects, and real ones usually fail far below it. Each functional followed its own path in VASP 6.6.1 (a patched build). On the cases calculated so far, the main method missed its check against published measurements, most of them taken from abstracts or at second hand: the limit in tension should be at least the strength of the best whiskers, nanowires and sheets, and was 2.4 times that at the median of 31 axes. But it was over 10% below in 5, mostly fcc metals along [1 1 0], whose measurements are themselves doubtful. Over all, the order was right in 84% of the pairs whose measurements differ by over 30%."}, {"for": ["shear on (1 1 1) along [-1 -1 2]", "shear on (1 1 1) along [1 -1 0]", "shear on (1 1 1) along [1 1 -2]"], "about": "The ideal strength is the first peak of the true stress against the engineering strain, along a path that keeps the cell's periodicity and the symmetry that the load leaves. It is an upper bound for a crystal with no defects, and real ones usually fail far below it. Each functional followed its own path in VASP 6.6.1 (a patched build). On the cases calculated so far, the main method missed its check against published measurements, most of them taken from abstracts or at second hand: a crystal's lowest limit in shear differed from the stress at an indenter's first pop-in by 38% (1.9 GPa) at the median of 22 crystals, and was the higher in 12, and the order was right in 83% of the pairs whose measurements differ by over 30%."}], "members": [{"member": "tension along [1 0 0]", "note": "In r²SCAN the path becomes unstable at about 7.0% strain and 5.19 GPa, which is 21% of its highest stress, by a long elastic wave that runs along about (0.7, -0.7, 0) in x, y and z and moves the atoms along (0.7, 0.7, 0). Beyond that the crystal would leave this path. It may fail there, or turn into a less symmetric form that carries more, which wasn't followed. r²SCAN gives the unstrained Pd moments of up to 0.46 μB, which lower it by 13 meV an atom. It isn't a ferromagnet, so that was taken as the functional's error, and its own atoms were given no moments.", "r2SCAN": 24.4, "PBEsol": 28.4, "RPBE": 20.4}, {"member": "tension along [1 1 0]", "note": "r²SCAN gives the unstrained Pd moments of up to 0.46 μB, which lower it by 13 meV an atom. It isn't a ferromagnet, so that was taken as the functional's error, and its own atoms were given no moments. At the highest stress, r²SCAN has a state with moments of up to 0.3 μB that is 1.3 meV an atom lower. On the same structure its stress is about 4.31 GPa, against 3.8 without spin.", "r2SCAN": 3.8, "PBEsol": 4.77, "RPBE": 3.5}, {"member": "tension along [1 1 1]", "note": "In r²SCAN the path becomes unstable at about 8.0% strain and 11.9 GPa, which is 52% of its highest stress, by a long elastic wave that runs along about (0.5, 0.9, 0) in x, y and z and moves the atoms along (0.1, 0, 1). Beyond that the crystal would leave this path. It may fail there, or turn into a less symmetric form that carries more, which wasn't followed. r²SCAN gives the unstrained Pd moments of up to 0.46 μB, which lower it by 13 meV an atom. It isn't a ferromagnet, so that was taken as the functional's error, and its own atoms were given no moments.", "r2SCAN": 22.7, "PBEsol": 26.5, "RPBE": 18.9}, {"member": "shear on (1 1 1) along [-1 -1 2]", "note": "In r²SCAN the path becomes unstable at about 10.0% strain and 3.32 GPa, which is 51% of its highest stress, by a long elastic wave that runs along about (-0.3, 0, 0.9) in x, y and z and moves the atoms along (0, 1, 0). Beyond that the crystal would leave this path. It may fail there, or turn into a less symmetric form that carries more, which wasn't followed. r²SCAN gives the unstrained Pd moments of up to 0.46 μB, which lower it by 13 meV an atom. It isn't a ferromagnet, so that was taken as the functional's error, and its own atoms were given no moments.", "r2SCAN": 6.49, "PBEsol": 8.37, "RPBE": 6.12}, {"member": "shear on (1 1 1) along [1 -1 0]", "note": "r²SCAN gives the unstrained Pd moments of up to 0.46 μB, which lower it by 13 meV an atom. It isn't a ferromagnet, so that was taken as the functional's error, and its own atoms were given no moments.", "r2SCAN": 2.17, "PBEsol": 2.84, "RPBE": 2.0}, {"member": "shear on (1 1 1) along [1 1 -2]", "note": "r²SCAN gives the unstrained Pd moments of up to 0.46 μB, which lower it by 13 meV an atom. It isn't a ferromagnet, so that was taken as the functional's error, and its own atoms were given no moments.", "r2SCAN": 1.82, "PBEsol": 2.37, "RPBE": 1.68}], "agreement": {"margin": 0.2, "all methods": {"on_each_member's_sign": {"agree": 6, "disagree": 0}, "on_each_pair's_order": {"agree": 15, "disagree": 0}}, "PBEsol against r2SCAN": {"on_each_member's_sign": {"agree": 6, "disagree": 0}, "on_each_pair's_order": {"agree": 15, "disagree": 0}, "mean_difference": 1.98, "mean_absolute_difference_as_percent_of_the_mean_size": 19.3, "mean_absolute_difference_in_changes_between_members_as_percent_of_their_mean_size": 15.5}, "RPBE against r2SCAN": {"on_each_member's_sign": {"agree": 6, "disagree": 0}, "on_each_pair's_order": {"agree": 15, "disagree": 0}, "mean_difference": -1.46, "mean_absolute_difference_as_percent_of_the_mean_size": 14.3, "mean_absolute_difference_in_changes_between_members_as_percent_of_their_mean_size": 17.1}}}, {"quantity": "the strain at the peak, in per cent", "methods_and_checks": [{"for": ["tension along [1 0 0]", "tension along [1 1 0]", "tension along [1 1 1]"], "about": "The ideal strength is the first peak of the true stress against the engineering strain, along a path that keeps the cell's periodicity and the symmetry that the load leaves. It is an upper bound for a crystal with no defects, and real ones usually fail far below it. Each functional followed its own path in VASP 6.6.1 (a patched build). On the cases calculated so far, the main method missed its check against published measurements, most of them taken from abstracts or at second hand: the limit in tension should be at least the strength of the best whiskers, nanowires and sheets, and was 2.4 times that at the median of 31 axes. But it was over 10% below in 5, mostly fcc metals along [1 1 0], whose measurements are themselves doubtful. Over all, the order was right in 84% of the pairs whose measurements differ by over 30%."}, {"for": ["shear on (1 1 1) along [-1 -1 2]", "shear on (1 1 1) along [1 -1 0]", "shear on (1 1 1) along [1 1 -2]"], "about": "The ideal strength is the first peak of the true stress against the engineering strain, along a path that keeps the cell's periodicity and the symmetry that the load leaves. It is an upper bound for a crystal with no defects, and real ones usually fail far below it. Each functional followed its own path in VASP 6.6.1 (a patched build). On the cases calculated so far, the main method missed its check against published measurements, most of them taken from abstracts or at second hand: a crystal's lowest limit in shear differed from the stress at an indenter's first pop-in by 38% (1.9 GPa) at the median of 22 crystals, and was the higher in 12, and the order was right in 83% of the pairs whose measurements differ by over 30%."}], "members": [{"member": "tension along [1 0 0]", "note": "In r²SCAN the path becomes unstable at about 7.0% strain and 5.19 GPa, which is 21% of its highest stress, by a long elastic wave that runs along about (0.7, -0.7, 0) in x, y and z and moves the atoms along (0.7, 0.7, 0). Beyond that the crystal would leave this path. It may fail there, or turn into a less symmetric form that carries more, which wasn't followed. r²SCAN gives the unstrained Pd moments of up to 0.46 μB, which lower it by 13 meV an atom. It isn't a ferromagnet, so that was taken as the functional's error, and its own atoms were given no moments.", "r2SCAN": 37.5, "PBEsol": 37.5, "RPBE": 35.0}, {"member": "tension along [1 1 0]", "note": "r²SCAN gives the unstrained Pd moments of up to 0.46 μB, which lower it by 13 meV an atom. It isn't a ferromagnet, so that was taken as the functional's error, and its own atoms were given no moments. At the highest stress, r²SCAN has a state with moments of up to 0.3 μB that is 1.3 meV an atom lower. On the same structure its stress is about 4.31 GPa, against 3.8 without spin.", "r2SCAN": 10.0, "PBEsol": 10.0, "RPBE": 10.0}, {"member": "tension along [1 1 1]", "note": "In r²SCAN the path becomes unstable at about 8.0% strain and 11.9 GPa, which is 52% of its highest stress, by a long elastic wave that runs along about (0.5, 0.9, 0) in x, y and z and moves the atoms along (0.1, 0, 1). Beyond that the crystal would leave this path. It may fail there, or turn into a less symmetric form that carries more, which wasn't followed. r²SCAN gives the unstrained Pd moments of up to 0.46 μB, which lower it by 13 meV an atom. It isn't a ferromagnet, so that was taken as the functional's error, and its own atoms were given no moments.", "r2SCAN": 27.5, "PBEsol": 27.5, "RPBE": 25.0}, {"member": "shear on (1 1 1) along [-1 -1 2]", "note": "In r²SCAN the path becomes unstable at about 10.0% strain and 3.32 GPa, which is 51% of its highest stress, by a long elastic wave that runs along about (-0.3, 0, 0.9) in x, y and z and moves the atoms along (0, 1, 0). Beyond that the crystal would leave this path. It may fail there, or turn into a less symmetric form that carries more, which wasn't followed. r²SCAN gives the unstrained Pd moments of up to 0.46 μB, which lower it by 13 meV an atom. It isn't a ferromagnet, so that was taken as the functional's error, and its own atoms were given no moments.", "r2SCAN": 26.2, "PBEsol": 28.0, "RPBE": 28.0}, {"member": "shear on (1 1 1) along [1 -1 0]", "note": "r²SCAN gives the unstrained Pd moments of up to 0.46 μB, which lower it by 13 meV an atom. It isn't a ferromagnet, so that was taken as the functional's error, and its own atoms were given no moments.", "r2SCAN": 17.5, "PBEsol": 16.5, "RPBE": 17.5}, {"member": "shear on (1 1 1) along [1 1 -2]", "note": "r²SCAN gives the unstrained Pd moments of up to 0.46 μB, which lower it by 13 meV an atom. It isn't a ferromagnet, so that was taken as the functional's error, and its own atoms were given no moments.", "r2SCAN": 19.2, "PBEsol": 17.5, "RPBE": 19.0}], "agreement": {"margin": 2.0, "all methods": {"on_each_member's_sign": {"agree": 6, "disagree": 0}, "on_each_pair's_order": {"agree": 13, "disagree": 0, "too_close_to_tell": 2}}, "PBEsol against r2SCAN": {"on_each_member's_sign": {"agree": 6, "disagree": 0}, "on_each_pair's_order": {"agree": 13, "disagree": 0, "too_close_to_tell": 2}, "mean_difference": -0.15, "mean_absolute_difference_as_percent_of_the_mean_size": 3.3, "mean_absolute_difference_in_changes_between_members_as_percent_of_their_mean_size": 11.7}, "RPBE against r2SCAN": {"on_each_member's_sign": {"agree": 6, "disagree": 0}, "on_each_pair's_order": {"agree": 13, "disagree": 0, "too_close_to_tell": 2}, "mean_difference": -0.567, "mean_absolute_difference_as_percent_of_the_mean_size": 5.1, "mean_absolute_difference_in_changes_between_members_as_percent_of_their_mean_size": 16.7}}}]}